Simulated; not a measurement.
{"material": "Fm-3m MnO(100) on Immm Na₂PtO₂(010)", "family": "junctions of semiconductors and insulators", "design": {"substrate": "Na2PtO2", "film": "MnO", "fit": 1}, "method": "One abrupt interface between two stoichiometric slabs in vacuum, at 0 K, with the film strained to the substrate. Indices are on the axes of each space group's standard setting. Each crystal was relaxed beforehand in r²SCAN+rVV10 in VASP. The learned potential PET-MAD ranked its faces and endings, and with D3 chose the arrangement, and but for magnetic metals and some other magnets set the film's thinning and inner displacements and each slab's far face, which DFT holds as they are. r²SCAN+rVV10 in our DFT code (PAW, 480 eV, dipole correction) relaxed up to 6 Å on each side of the interface, and the same atoms of each slab alone, for up to three pairs of endings. The values are those of the pair with the highest work of separation less the cost of its two cuts, which is the potential's less what the bare slabs gain in DFT. Band edges are those of the unstrained bulk crystals in HSE06, plus any spin–orbit shift from r²SCAN in VASP, lined up by the atoms' potentials in each slab's middle, and followed to the interface along any field there.", "check_against_measurements": {"summary": "The valence offsets were compared with published measurements on 103 pairs, whatever face was measured, and the conduction offsets on 40, many of them derived from measured gaps. They were 0.91 and 0.93 eV off (root mean square). Half of the valence offsets were within 0.38 eV, but 19 missed by over 1 eV, and the worst by 3.9 eV. Sorted afterwards, those with a face that is said to be made neutral by a partly filled plane, or with a warning of a field, did no better than predicting no change, and those with a gap of over 6 eV were about 1.2 eV off. The work and the dipole are unchecked. About a fifth of the library was added after this comparison: most of its magnets, ordered alloys and semimetals, every crystal of over 24 atoms, and those with Pr, Nd or a noble gas.", "properties": {"valence offset": {"bar": "missed, with a mean error in a change of 0.92 eV, against a bar of 0.35 and 1.76 for predicting no change", "least_change_taken_as_resolved": "0.95 eV"}, "conduction offset": {"bar": "missed, with a mean error in a change of 0.70 eV, against a bar of 0.35 and 1.42 for predicting no change", "least_change_taken_as_resolved": "0.95 eV"}}}, "known_limit": "Our DFT code often warns that a k-mesh, which is shifted off Γ, lacks the crystal's symmetry. For 107 bulk crystals with that warning, the HSE06 gaps were within 0.1 eV of VASP's. Its effect on the slabs is untested.", "warnings": ["HSE06 can miss a magnet's gap by over 1 eV. It makes those of iron(III)'s and chromium(III)'s oxides too wide, and those of manganese(II)'s compounds too narrow.", "Nothing tests how far the two crystals would react in time, or whether this interface could be grown. Other faces, endings or oxygen contents can give very different values."], "caution": "Some of these results are doubtful; see the notes after them.", "substrate": {"formula": "Na2PtO2", "space_group": "Immm", "lattice_lengths_A": [3.136, 4.539, 9.351], "face": "(010)", "cells_in_the_ending": 1, "outer_planes_before_relaxing": "Na₂PtO₂, Na₂PtO₂ at 2.3 Å", "on_the_relaxed_bare_face": "each element's outermost atom lies at a depth of 0.0 Å for Na, 0.0 Å for O and 0.0 Å for Pt", "hse06_gap_eV": 3.19, "r2scan_rvv10_gap_without_spin_orbit_coupling_eV": 1.97, "spin_orbit_coupling_included": true, "bare_ionisation_energy_eV": 4.37, "bare_electron_affinity_eV": 1.18}, "film": {"formula": "MnO", "space_group": "Fm-3m", "lattice_lengths_A": [4.399, 4.399, 4.399], "face": "(100)", "cells_in_the_ending": 1, "outer_planes_before_relaxing": "Mn₂O₂, Mn₂O₂ at 2.2 Å", "on_the_relaxed_bare_face": "each element's outermost atom lies at a depth of 0.0 Å for O and 0.0 Å for Mn", "space_group_note": "The group is that without the spins. The cell was relaxed in a magnetic order of lower symmetry.", "note": "The lattice lengths are the unstrained crystal's, and the bare levels the strained film's.", "hse06_gap_eV": 3.01, "r2scan_rvv10_gap_without_spin_orbit_coupling_eV": 1.68, "spin_orbit_coupling_included": false, "bare_ionisation_energy_eV": 5.03, "bare_electron_affinity_eV": 2.02}, "fit": "3 cells of MnO(100) on 2 of Na₂PtO₂(010), with [01-1] along [100], in 58.6 Å² and 188 atoms; the film is strained by +1.8% and −0.8% in the plane and −0.6% along its normal", "values": {"valence_offset_eV": -0.05, "conduction_offset_eV": -0.23, "work_of_separation_J_per_m2": 1.37, "shortest_distance_across_A": 2.27, "interface_dipole_eV": 0.61, "alignment": "between types I and II, as the two valence edges are nearly level"}, "standard_errors": {}, "definitions": {"valence_offset_eV": "The film's valence edge less the substrate's.", "conduction_offset_eV": "The film's conduction edge less the substrate's.", "work_of_separation_J_per_m2": "The energy to part the interface into two relaxed slabs, with the film still strained.", "shortest_distance_across_A": "The shortest distance between an atom of the substrate and one of the film.", "interface_dipole_eV": "How far joining raises the film's levels against the substrate's, from where a common vacuum level puts them."}, "search": ["the learned potential PET-MAD, with D3's dispersion, relaxed 32 placings, and has a work of separation of 1.26 J/m² for this one", "Na₂PtO₂ ends, before relaxing and in one cell of its face, in Na₂PtO₂, Na₂PtO₂ at 2.3 Å", "MnO ends, before relaxing and in one cell of its face, in Mn₂O₂, Mn₂O₂ at 2.2 Å", "the potential has no spin, and was given Mg in place of Mn", "in the search, magnetic MnO kept its bulk's structure throughout"], "other_endings": [], "bonding": "shortest distance across 2.27 Å (Mn–O, the film's atom first); contacts within 1.17 times their covalent radii and 0.7 Å of both atoms' shortest: Mn–O 6.8 per nm² at 2.27 Å, O–Na 6.8 per nm² at 2.30 Å", "magnetism": ["bulk MnO is antiferromagnetic, with 4.4 µB on Mn, which came lowest from 3 collinear starts in VASP's r²SCAN before it was relaxed, by 50 meV for each magnetic atom; longer and non-collinear orders weren't tried, and the real crystal's may differ", "in our DFT code's spheres, which differ from VASP's, its magnetic atoms nearest the interface have 4.0 to 4.2 µB on Mn, against 4.1 µB on Mn at the bare face; inside the slab they have 4.2 µB on Mn", "MnO's cells are counted as magnetic ones, and its slab's moments needn't cancel", "with spins started as in the bulk, the joined cell has 0.0 µB, and its parts 0.0"], "moments_of_the_structures_atoms_bohr_magnetons": [0.0, 0.0, -0.02, -0.01, -0.01, 0.0, 0.0, 0.0, 0.0, 0.0, 0.0, 0.0, 0.0, 0.0, 0.0, 0.0, 0.0, 0.0, 0.0, 0.0, 0.0, 0.0, 0.0, 0.0, 0.0, 0.0, -0.0, 0.0, 0.0, 0.0, 0.0, 0.0, 0.0, -0.0, 0.0, -0.0, 0.0, -0.0, 0.03, 0.03, 0.0, 0.0, -0.02, -0.01, -0.01, 0.0, 0.0, 0.0, 0.0, 0.0, 0.0, 0.0, 0.0, 0.0, 0.0, 0.0, 0.0, 0.0, 0.0, 0.0, 0.0, 0.0, -0.0, -0.0, -0.0, -0.0, 0.0, -0.0, -0.0, -0.0, -0.0, -0.0, -0.0, 0.0, -0.0, 0.0, -0.0, 0.0, -0.03, -0.03, 4.15, 0.04, -4.15, -0.04, 4.15, -0.01, -4.15, 0.01, 4.15, 0.0, -4.15, -0.0, 4.15, -0.0, -4.15, 0.0, 4.15, -0.0, -4.15, 0.0, 4.15, 0.0, -4.15, -0.0, 4.14, 0.0, -4.14, -0.0, 4.11, -0.01, -4.11, 0.01, 4.16, -0.03, -4.16, 0.03, 4.15, 0.04, -4.15, -0.04, 4.15, -0.01, -4.15, 0.01, 4.15, 0.0, -4.15, -0.0, 4.15, -0.0, -4.15, 0.0, 4.15, -0.0, -4.15, 0.0, 4.15, -0.0, -4.15, 0.0, 4.15, 0.0, -4.15, -0.0, 4.11, 0.03, -4.11, -0.03, 3.95, -0.03, -3.95, 0.03, 4.15, 0.04, -4.15, -0.04, 4.15, -0.01, -4.15, 0.01, 4.15, 0.0, -4.15, -0.0, 4.15, -0.0, -4.15, 0.0, 4.15, 0.0, -4.15, -0.0, 4.15, 0.0, -4.15, -0.0, 4.14, -0.0, -4.14, 0.0, 3.99, -0.01, -3.99, 0.01, 4.16, -0.03, -4.16, 0.03], "structure": {"cell_A": [[6.272, 0.0, 0.0], [0.0, 9.351, 0.0], [0.0, 0.0, 50.4]], "symbols": "Na Na Pt O O Na Na Pt O O Na Na Pt O O Na Na Pt O O Na Na Pt O O Na Na Pt O O Na Na Pt O O Na Na Pt O O Na Na Pt O O Na Na Pt O O Na Na Pt O O Na Na Pt O O Na Na Pt O O Na Na Pt O O Na Na Pt O O Na Na Pt O O Mn O Mn O Mn O Mn O Mn O Mn O Mn O Mn O Mn O Mn O Mn O Mn O Mn O Mn O Mn O Mn O Mn O Mn O Mn O Mn O Mn O Mn O Mn O Mn O Mn O Mn O Mn O Mn O Mn O Mn O Mn O Mn O Mn O Mn O Mn O Mn O Mn O Mn O Mn O Mn O Mn O Mn O Mn O Mn O Mn O Mn O Mn O Mn O Mn O Mn O Mn O Mn O Mn O Mn O", "substrate_atoms": 80, "positions_from_the_learned_potential_A": [[1.57, 7.54, 7.4], [1.57, 1.81, 7.39], [1.57, 4.68, 7.41], [3.13, 5.98, 7.37], [0.0, 3.38, 7.38], [3.13, 3.06, 9.65], [0.0, 6.29, 9.65], [6.27, 9.35, 9.57], [1.56, 1.32, 9.62], [1.57, 8.03, 9.62], [1.57, 7.71, 11.91], [1.57, 1.65, 11.91], [1.57, 4.68, 11.91], [0.0, 6.0, 11.91], [0.0, 3.35, 11.91], [3.14, 3.03, 14.18], [0.0, 6.32, 14.18], [0.0, 0.0, 14.18], [1.57, 1.32, 14.18], [1.57, 8.03, 14.18], [1.57, 7.71, 16.44], [1.57, 1.65, 16.44], [1.57, 4.68, 16.44], [0.0, 6.0, 16.44], [0.0, 3.35, 16.44], [3.13, 3.02, 18.71], [6.27, 6.33, 18.71], [6.27, 9.35, 18.67], [1.56, 1.31, 18.69], [1.57, 8.04, 18.69], [1.57, 7.76, 20.97], [1.57, 1.59, 20.97], [1.57, 4.67, 20.99], [3.14, 5.99, 20.96], [0.0, 3.35, 20.96], [3.14, 2.93, 23.17], [0.0, 6.42, 23.18], [6.27, 9.35, 23.08], [1.57, 1.33, 23.28], [1.57, 8.02, 23.28], [4.71, 7.54, 7.4], [4.7, 1.81, 7.39], [4.7, 4.68, 7.41], [6.27, 5.98, 7.37], [3.14, 3.38, 7.38], [6.27, 3.06, 9.65], [3.14, 6.29, 9.65], [3.13, 9.35, 9.57], [4.7, 1.32, 9.62], [4.7, 8.03, 9.62], [4.7, 7.71, 11.91], [4.7, 1.65, 11.91], [4.7, 4.68, 11.91], [3.14, 6.0, 11.91], [3.14, 3.35, 11.91], [6.27, 3.03, 14.18], [3.14, 6.32, 14.18], [3.14, 0.0, 14.18], [4.7, 1.32, 14.18], [4.7, 8.03, 14.18], [4.7, 7.71, 16.44], [4.7, 1.65, 16.44], [4.7, 4.68, 16.44], [3.14, 6.0, 16.44], [3.14, 3.35, 16.44], [6.27, 3.02, 18.71], [3.13, 6.33, 18.71], [3.13, 9.35, 18.67], [4.7, 1.31, 18.69], [4.7, 8.04, 18.69], [4.71, 7.76, 20.97], [4.71, 1.59, 20.97], [4.7, 4.67, 20.99], [6.27, 5.99, 20.96], [3.14, 3.35, 20.96], [0.0, 2.93, 23.17], [3.14, 6.43, 23.18], [3.14, 9.35, 23.08], [4.7, 1.33, 23.28], [4.7, 8.02, 23.28], [1.06, 1.55, 43.03], [2.62, 3.11, 43.03], [4.19, 1.55, 43.03], [5.76, 3.11, 43.03], [2.69, 3.11, 40.84], [4.25, 1.55, 40.84], [5.82, 3.11, 40.84], [1.12, 1.55, 40.84], [4.32, 1.55, 38.66], [5.89, 3.11, 38.66], [1.18, 1.55, 38.66], [2.75, 3.11, 38.66], [5.95, 3.11, 36.47], [1.25, 1.55, 36.47], [2.81, 3.11, 36.47], [4.38, 1.55, 36.47], [1.31, 1.55, 34.29], [2.88, 3.11, 34.29], [4.45, 1.55, 34.29], [6.01, 3.11, 34.29], [2.94, 3.11, 32.1], [4.51, 1.55, 32.1], [6.08, 3.11, 32.1], [1.37, 1.55, 32.1], [4.57, 1.55, 29.92], [6.14, 3.11, 29.92], [1.44, 1.55, 29.92], [3.01, 3.11, 29.92], [6.21, 3.11, 27.73], [1.5, 1.55, 27.73], [3.07, 3.11, 27.73], [4.64, 1.55, 27.73], [1.57, 1.55, 25.55], [3.13, 3.11, 25.55], [4.7, 1.55, 25.55], [6.27, 3.11, 25.55], [1.06, 4.67, 43.03], [2.62, 6.23, 43.03], [4.19, 4.67, 43.03], [5.76, 6.23, 43.03], [2.69, 6.23, 40.84], [4.25, 4.67, 40.84], [5.82, 6.23, 40.84], [1.12, 4.67, 40.84], [4.32, 4.67, 38.66], [5.89, 6.23, 38.66], [1.18, 4.67, 38.66], [2.75, 6.23, 38.66], [5.95, 6.23, 36.47], [1.25, 4.67, 36.47], [2.81, 6.23, 36.47], [4.38, 4.67, 36.47], [1.31, 4.67, 34.29], [2.88, 6.23, 34.29], [4.45, 4.67, 34.29], [6.01, 6.23, 34.29], [2.94, 6.23, 32.1], [4.51, 4.67, 32.1], [6.08, 6.23, 32.1], [1.37, 4.67, 32.1], [4.57, 4.67, 29.92], [6.14, 6.23, 29.92], [1.44, 4.67, 29.92], [3.01, 6.23, 29.92], [6.21, 6.23, 27.73], [1.5, 4.67, 27.73], [3.07, 6.23, 27.73], [4.64, 4.67, 27.73], [1.57, 4.67, 25.55], [3.13, 6.23, 25.55], [4.7, 4.67, 25.55], [6.27, 6.23, 25.55], [1.06, 7.79, 43.03], [2.62, 9.35, 43.03], [4.19, 7.79, 43.03], [5.76, 9.35, 43.03], [2.69, 9.35, 40.84], [4.25, 7.79, 40.84], [5.82, 9.35, 40.84], [1.12, 7.79, 40.84], [4.32, 7.79, 38.66], [5.89, 9.35, 38.66], [1.18, 7.79, 38.66], [2.75, 9.35, 38.66], [5.95, 9.35, 36.47], [1.25, 7.79, 36.47], [2.81, 9.35, 36.47], [4.38, 7.79, 36.47], [1.31, 7.79, 34.29], [2.88, 9.35, 34.29], [4.45, 7.79, 34.29], [6.01, 9.35, 34.29], [2.94, 9.35, 32.1], [4.51, 7.79, 32.1], [6.08, 9.35, 32.1], [1.37, 7.79, 32.1], [4.57, 7.79, 29.92], [6.14, 9.35, 29.92], [1.44, 7.79, 29.92], [3.01, 9.35, 29.92], [6.21, 9.35, 27.73], [1.5, 7.79, 27.73], [3.07, 9.35, 27.73], [4.64, 7.79, 27.73], [1.57, 7.79, 25.55], [3.13, 9.35, 25.55], [4.7, 7.79, 25.55], [6.27, 9.35, 25.55]], "relaxed_positions_A": [[1.57, 7.54, 7.4], [1.57, 1.81, 7.39], [1.57, 4.68, 7.41], [3.13, 5.98, 7.37], [0.0, 3.38, 7.38], [3.13, 3.06, 9.65], [0.0, 6.29, 9.65], [6.27, 9.35, 9.57], [1.56, 1.32, 9.62], [1.57, 8.03, 9.62], [1.57, 7.71, 11.91], [1.57, 1.65, 11.91], [1.57, 4.68, 11.91], [0.0, 6.0, 11.91], [0.0, 3.35, 11.91], [3.14, 3.03, 14.18], [0.0, 6.32, 14.18], [0.0, 0.0, 14.18], [1.57, 1.32, 14.18], [1.57, 8.03, 14.18], [1.57, 7.71, 16.44], [1.57, 1.65, 16.44], [1.57, 4.68, 16.44], [0.0, 6.0, 16.44], [0.0, 3.35, 16.44], [3.14, 3.02, 18.7], [6.27, 6.33, 18.7], [6.27, 9.35, 18.68], [1.57, 1.32, 18.7], [1.57, 8.03, 18.7], [1.57, 7.75, 20.96], [1.57, 1.6, 20.96], [1.57, 4.67, 21.0], [3.14, 5.99, 20.97], [-0.0, 3.36, 20.97], [3.14, 2.99, 23.21], [-0.0, 6.35, 23.21], [6.27, 9.35, 23.11], [1.56, 1.32, 23.26], [1.56, 8.02, 23.26], [4.71, 7.54, 7.4], [4.7, 1.81, 7.39], [4.7, 4.68, 7.41], [6.27, 5.98, 7.37], [3.14, 3.38, 7.38], [6.27, 3.06, 9.65], [3.14, 6.29, 9.65], [3.13, 9.35, 9.57], [4.7, 1.32, 9.62], [4.7, 8.03, 9.62], [4.7, 7.71, 11.91], [4.7, 1.65, 11.91], [4.7, 4.68, 11.91], [3.14, 6.0, 11.91], [3.14, 3.35, 11.91], [6.27, 3.03, 14.18], [3.14, 6.32, 14.18], [3.14, 0.0, 14.18], [4.7, 1.32, 14.18], [4.7, 8.03, 14.18], [4.7, 7.71, 16.44], [4.7, 1.65, 16.44], [4.7, 4.68, 16.44], [3.14, 6.0, 16.44], [3.14, 3.35, 16.44], [6.27, 3.02, 18.7], [3.14, 6.33, 18.7], [3.14, 9.35, 18.68], [4.7, 1.32, 18.7], [4.7, 8.03, 18.7], [4.7, 7.75, 20.96], [4.7, 1.6, 20.96], [4.7, 4.67, 21.0], [6.27, 5.99, 20.97], [3.14, 3.36, 20.97], [-0.0, 2.99, 23.21], [3.14, 6.35, 23.21], [3.13, 9.35, 23.11], [4.7, 1.32, 23.26], [4.7, 8.02, 23.26], [1.06, 1.55, 43.05], [2.62, 3.11, 43.05], [4.19, 1.55, 43.05], [5.76, 3.11, 43.05], [2.69, 3.11, 40.86], [4.26, 1.55, 40.86], [5.82, 3.11, 40.86], [1.12, 1.55, 40.86], [4.32, 1.55, 38.68], [5.89, 3.11, 38.68], [1.18, 1.55, 38.68], [2.75, 3.11, 38.68], [5.95, 3.11, 36.49], [1.25, 1.55, 36.49], [2.82, 3.11, 36.49], [4.38, 1.55, 36.49], [1.31, 1.55, 34.31], [2.88, 3.11, 34.31], [4.45, 1.55, 34.31], [6.02, 3.11, 34.31], [2.94, 3.11, 32.12], [4.51, 1.55, 32.12], [6.08, 3.11, 32.12], [1.38, 1.55, 32.12], [4.57, 1.57, 29.94], [6.14, 3.12, 29.94], [1.44, 1.57, 29.94], [3.01, 3.12, 29.94], [6.2, 3.08, 27.73], [1.5, 1.61, 27.76], [3.06, 3.08, 27.73], [4.63, 1.61, 27.76], [1.58, 1.5, 25.52], [3.13, 3.18, 25.5], [4.72, 1.5, 25.52], [6.27, 3.18, 25.5], [1.06, 4.67, 43.05], [2.62, 6.23, 43.05], [4.19, 4.67, 43.05], [5.76, 6.23, 43.05], [2.69, 6.23, 40.86], [4.26, 4.67, 40.86], [5.82, 6.23, 40.86], [1.12, 4.67, 40.86], [4.32, 4.67, 38.68], [5.89, 6.23, 38.68], [1.18, 4.67, 38.68], [2.75, 6.23, 38.68], [5.95, 6.23, 36.49], [1.25, 4.67, 36.49], [2.82, 6.23, 36.49], [4.38, 4.67, 36.49], [1.31, 4.67, 34.31], [2.88, 6.23, 34.31], [4.45, 4.67, 34.31], [6.02, 6.23, 34.31], [2.94, 6.23, 32.12], [4.51, 4.67, 32.12], [6.08, 6.23, 32.12], [1.38, 4.67, 32.12], [4.57, 4.67, 29.93], [6.14, 6.22, 29.94], [1.44, 4.67, 29.93], [3.01, 6.22, 29.94], [6.2, 6.26, 27.73], [1.5, 4.67, 27.74], [3.06, 6.26, 27.73], [4.64, 4.67, 27.74], [1.58, 4.67, 25.67], [3.13, 6.17, 25.5], [4.72, 4.67, 25.67], [6.27, 6.17, 25.5], [1.06, 7.79, 43.05], [2.62, 9.35, 43.05], [4.19, 7.79, 43.05], [5.76, 9.35, 43.05], [2.69, 9.35, 40.86], [4.26, 7.79, 40.86], [5.82, 9.35, 40.86], [1.12, 7.79, 40.86], [4.32, 7.79, 38.68], [5.89, 9.35, 38.68], [1.18, 7.79, 38.68], [2.75, 9.35, 38.68], [5.95, 9.35, 36.49], [1.25, 7.79, 36.49], [2.82, 9.35, 36.49], [4.38, 7.79, 36.49], [1.31, 7.79, 34.31], [2.88, 9.35, 34.31], [4.45, 7.79, 34.31], [6.02, 9.35, 34.31], [2.94, 9.35, 32.12], [4.51, 7.79, 32.12], [6.08, 9.35, 32.12], [1.38, 7.79, 32.12], [4.57, 7.77, 29.94], [6.14, 9.35, 29.94], [1.44, 7.77, 29.94], [3.01, 9.35, 29.94], [6.24, 9.35, 27.81], [1.5, 7.74, 27.76], [3.1, 9.35, 27.81], [4.63, 7.74, 27.76], [1.58, 7.84, 25.52], [3.12, 9.35, 25.77], [4.72, 7.84, 25.52], [6.26, 9.35, 25.77]], "largest_force_eV_per_A": 0.056}, "notes_on_the_results": {"warnings": ["Alone, the slab of Na₂PtO₂ has states deep in its gap, as a face that isn't fully reconstructed does. Its bare levels, the dipole and the work may therefore be far from a real surface's, and so may the line-up where the crystals hardly bond.", "The joined cell has next to no gap in r²SCAN, so the offsets depend on how the states there are filled."]}, "run_times": ["structure search with the learned potential PET-MAD and D3 (188 atoms): 224 s on 16 vCPUs (AMD EPYC).", "r²SCAN+rVV10 potentials and edges of a bulk crystal in our DFT code, 2 runs (4 to 5 atoms): 5 s each on 16 vCPUs (AMD EPYC).", "HSE06 band edges of a bulk crystal in our DFT code, 2 runs (4 to 5 atoms): 7 to 9 s each on 16 vCPUs (AMD EPYC).", "r²SCAN+rVV10 relaxation of a slab in our DFT code, 3 runs (80 to 188 atoms): 95 to 4,534 s each on 16 vCPUs (AMD EPYC, Intel Xeon).", "r²SCAN+rVV10 single point of a slab in our DFT code, 3 runs (80 to 188 atoms): 37 to 806 s each on 16 vCPUs (AMD EPYC, Intel Xeon)."]}